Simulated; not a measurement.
{"material": "amorphous Si₈₅Y₁₅ oxynitride with 26% N", "family": "silicate, aluminate and oxynitride glasses", "design": {"Al": 0, "Mg": 0, "Sr": 0, "La": 0, "Y": 15, "Sc": 0, "Ta": 0, "Ti": 0, "nitrogen": 26}, "nominal_atomic_percent": {"Si": 31.44, "Y": 5.55, "O": 46.63, "N": 16.38}, "method": "One small cell of this glass, which a learned potential quenched from the melt. r²SCAN in the DFT code relaxed the atoms without spin, in a cell whose volume the potential had set, and HSE06 was run on the result. A gap lies between a cell's highest filled and lowest empty levels at Γ, so tail and defect states count. The formation energy is from the elements' crystals and O₂ and N₂ molecules, with no correction. The quench is many orders of magnitude faster than any real melt's, and the glass has no hydrogen or pores, so a deposited film may be denser or lighter. This composition may crystallise, unmix or lose nitrogen when it is really melted.", "check_against_measurements": "None of these values has been checked against measurements.", "atoms_in_the_cell": {"N": 14, "O": 37, "Si": 26, "Y": 4}, "shows_crystalline_order": false, "formation_energy_ev_per_atom": -2.426, "r2scan_gap_ev": 3.902, "hse06_gap_ev": 4.773, "relaxation": {"converged": true, "steps": 5, "energy_change_ev": -0.108, "largest_force_left_ev_per_angstrom": 0.06}, "structure_from_the_learned_potential": {"cubic_cell_side_angstrom": 10.262, "positions_angstrom": {"N": [[8.337, 6.339, 2.763], [9.977, 7.673, 4.859], [5.667, 1.611, 0.858], [6.582, 3.481, 9.706], [7.459, 2.912, 4.65], [3.947, 4.011, 0.39], [2.969, 2.608, 8.041], [6.221, 3.985, 2.351], [4.907, 6.486, 2.971], [5.449, 1.281, 8.233], [9.123, 0.008, 5.018], [4.936, 7.244, 10.232], [6.809, 0.378, 6.194], [6.305, 0.593, 3.775]], "O": [[0.189, 5.686, 1.111], [4.072, 4.058, 3.989], [2.052, 10.048, 9.442], [0.918, 1.031, 6.852], [1.974, 4.857, 9.08], [6.893, 9.52, 1.475], [2.235, 2.984, 5.567], [3.283, 7.482, 5.157], [3.408, 1.437, 3.761], [5.039, 4.056, 7.62], [0.999, 5.78, 6.544], [4.809, 2.246, 5.763], [3.966, 9.117, 3.306], [2.002, 8.401, 7.368], [2.418, 7.148, 2.522], [1.497, 9.889, 3.97], [9.924, 9.347, 8.494], [0.436, 3.446, 7.527], [0.498, 5.344, 3.788], [0.178, 0.553, 0.904], [6.215, 8.777, 8.217], [7.479, 3.903, 7.142], [4.299, 7.111, 7.536], [1.795, 2.37, 0.085], [1.055, 7.567, 9.764], [8.905, 5.269, 5.551], [8.643, 7.467, 0.151], [9.794, 5.671, 8.782], [6.562, 6.077, 8.417], [4.274, 9.574, 6.615], [9.083, 3.834, 2.523], [6.29, 5.18, 4.938], [9.479, 8.889, 2.778], [2.677, 0.343, 1.607], [7.308, 8.326, 4.271], [7.892, 1.699, 2.124], [7.873, 0.943, 9.259]], "Si": [[0.017, 9.311, 4.239], [5.652, 10.05, 7.362], [7.69, 3.138, 2.885], [2.863, 0.022, 3.157], [1.669, 0.783, 0.44], [0.064, 6.039, 5.216], [7.571, 4.387, 5.576], [3.436, 8.138, 6.63], [6.327, 1.678, 5.078], [1.205, 8.88, 8.697], [8.708, 7.659, 3.656], [5.381, 4.989, 3.564], [0.74, 4.984, 7.95], [5.477, 7.312, 8.666], [1.624, 2.43, 6.992], [2.757, 3.426, 9.585], [6.469, 4.467, 8.316], [3.626, 7.5, 3.533], [5.471, 3.394, 0.849], [7.501, 9.889, 4.73], [6.486, 1.733, 9.561], [3.518, 2.732, 4.664], [9.964, 6.616, 10.1], [9.677, 5.338, 2.537], [4.547, 2.526, 7.52], [6.533, 0.735, 2.063]], "Y": [[8.848, 9.675, 0.355], [3.125, 6.257, 0.717], [9.138, 0.685, 7.222], [6.523, 7.322, 1.516]]}}, "structure_relaxed_by_dft": {"cubic_cell_side_angstrom": 10.262, "positions_angstrom": {"N": [[8.354, 6.333, 2.752], [9.991, 7.676, 4.838], [5.658, 1.628, 0.836], [6.584, 3.482, 9.686], [7.45, 2.918, 4.64], [3.966, 4.035, 0.376], [2.967, 2.591, 8.032], [6.225, 3.986, 2.343], [4.861, 6.468, 2.971], [5.445, 1.294, 8.216], [9.106, 10.259, 5.02], [4.964, 7.238, 10.262], [6.8, 0.361, 6.177], [6.291, 0.59, 3.762]], "O": [[0.214, 5.689, 1.129], [4.06, 4.039, 3.974], [2.083, 10.045, 9.441], [0.928, 1.007, 6.866], [1.983, 4.841, 9.08], [6.9, 9.557, 1.469], [2.216, 2.956, 5.553], [3.242, 7.472, 5.172], [3.413, 1.425, 3.757], [5.026, 4.07, 7.626], [0.982, 5.771, 6.557], [4.803, 2.251, 5.757], [3.978, 9.108, 3.352], [1.992, 8.398, 7.379], [2.391, 7.201, 2.536], [1.495, 9.891, 3.958], [9.938, 9.345, 8.521], [0.438, 3.432, 7.524], [0.511, 5.335, 3.811], [0.219, 0.558, 0.912], [6.187, 8.781, 8.22], [7.473, 3.923, 7.128], [4.278, 7.117, 7.569], [1.839, 2.357, 0.086], [1.076, 7.573, 9.789], [8.883, 5.29, 5.53], [8.663, 7.48, 0.172], [9.805, 5.667, 8.808], [6.553, 6.085, 8.399], [4.26, 9.56, 6.616], [9.109, 3.825, 2.526], [6.27, 5.185, 4.932], [9.461, 8.909, 2.781], [2.72, 0.32, 1.605], [7.295, 8.329, 4.204], [7.888, 1.7, 2.121], [7.873, 0.93, 9.247]], "Si": [[0.013, 9.323, 4.213], [5.64, 10.051, 7.355], [7.705, 3.134, 2.869], [2.87, 0.006, 3.159], [1.702, 0.774, 0.439], [0.056, 6.047, 5.222], [7.552, 4.399, 5.564], [3.424, 8.128, 6.642], [6.333, 1.67, 5.073], [1.219, 8.883, 8.717], [8.714, 7.65, 3.644], [5.368, 4.98, 3.556], [0.736, 4.971, 7.967], [5.467, 7.315, 8.685], [1.62, 2.41, 6.992], [2.785, 3.426, 9.589], [6.463, 4.481, 8.3], [3.595, 7.499, 3.547], [5.477, 3.403, 0.831], [7.481, 9.876, 4.703], [6.5, 1.736, 9.547], [3.502, 2.721, 4.652], [9.978, 6.623, 10.128], [9.698, 5.335, 2.551], [4.546, 2.541, 7.504], [6.522, 0.758, 2.045]], "Y": [[8.874, 9.691, 0.386], [3.119, 6.286, 0.73], [9.143, 0.643, 7.216], [6.496, 7.359, 1.574]]}}, "run_times": ["a learned potential's quench at 7 K/ps in LAMMPS, 4 melts to a run, 4 runs (400 to 403 atoms): 3,971 to 4,975 s each on 4 vCPUs (AMD EPYC).", "a learned potential's quench of 6 small cells in LAMMPS (81 atoms): 216 s on 4 vCPUs (AMD EPYC).", "r²SCAN relaxation, 6 runs (76 to 81 atoms): 18 to 148 s each on 16 vCPUs (AMD EPYC, Intel Xeon).", "r²SCAN single point, 6 runs (76 to 81 atoms): 6 to 14 s each on 16 vCPUs (AMD EPYC, Intel Xeon).", "HSE06 single point, 6 runs (76 to 81 atoms): 11 to 22 s each on 16 vCPUs (AMD EPYC)."]}